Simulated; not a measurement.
{"material": "P6₃/mmc Ti(10-10) on Fddd SrN₆(001)", "family": "metals on semiconductors and insulators", "design": {"substrate": "SrN6", "film": "Ti", "fit": 1}, "method": "One abrupt interface between two stoichiometric slabs in vacuum, at 0 K, with the film strained to the substrate. Indices are on the axes of each space group's standard setting. Each crystal was relaxed beforehand in r²SCAN+rVV10 in VASP. The learned potential PET-MAD ranked its faces and endings, and with D3 chose the arrangement, and but for magnetic metals and some other magnets set the film's thinning and inner displacements and each slab's far face, which DFT holds as they are. r²SCAN+rVV10 in our DFT code (PAW, 480 eV, dipole correction) relaxed up to 6 Å on each side of the interface, and the same atoms of each slab alone, for up to three pairs of endings. The values are those of the pair with the highest work of separation less the cost of its two cuts, which is the potential's less what the bare slabs gain in DFT. Band edges are those of the unstrained bulk crystals in HSE06, plus any spin–orbit shift from r²SCAN in VASP, lined up by the atoms' potentials in each slab's middle, and followed to the interface along any field there.", "check_against_measurements": {"summary": "The barriers were compared with published measurements on 249 pairs, whatever face was measured and with a pair's two barriers related by its measured gap, and were 0.45 eV off for electrons and 0.53 for holes (root mean square), with the largest misses on wide gaps. Their differences between two substrates under one metal beat predicting none, though for electrons only narrowly without the gaps of over 5 eV, but those between two metals on one substrate didn't: they were 0.44 eV off against 0.38, though 70% of those measured at 0.2 eV or more had the right sign. The works were compared with those of 62 pairs, mostly from liquid drops on ceramics or glass and then raised by 28% (the median by which the solid metals' calculated surface energies exceed their liquids' measured surface tensions), and were 0.76 J/m² too high on average, most of all on nitrides, SiC and diamond, and their differences were worse than predicting none (1.04 against 0.54 J/m²). The dipole is unchecked. Where two metals' barriers were calculated to differ by 0.65 eV or more, the measured difference was typically a third of that, so a ranking of metals is the calculation's, and may not hold in real contacts. The 25 electron barriers that were calculated at 0.6 eV or less, with 1.5 eV or more for holes, were 0.5 eV too low on average. About a fifth of the library was added after this comparison: most of its magnets, ordered alloys and semimetals, every crystal of over 24 atoms, and those with Pr, Nd or a noble gas. Eleven electron barriers with those metals, seven of them Cr's, were then 0.77 eV off, or 0.43 without Cr on BN, which was 2.2 eV too low. Three more were stopped unfinished.", "properties": {"electron barrier": {"bar": "missed, with an error in a change of substrate of 0.63 eV, against a bar of 0.40 and 1.31 for predicting no change", "least_change_taken_as_resolved": "0.65 eV"}, "hole barrier": {"bar": "missed, with an error in a change of substrate of 0.80 eV, against a bar of 0.40 and 1.71 for predicting no change", "least_change_taken_as_resolved": "0.8 eV"}}, "failed": {"a barrier's change between two metals on one substrate": "an error of 0.44 eV, against a bar of 0.40 and 0.38 for predicting no change", "work of separation": "an error in a change of 1.04 J/m², against a bar of 0.45 and 0.54 for predicting no change"}}, "known_limit": "Against measurements of liquid metals on crystals with a gap, this method's works of separation did worse than predicting no change. They are those of ideal, clean faces, and can be many times the measured ones, above all on diamond, SiC and nitrides. Our DFT code often warns that a k-mesh, which is shifted off Γ, lacks the crystal's symmetry. For 107 bulk crystals with that warning, the HSE06 gaps were within 0.1 eV of VASP's. Its effect on the slabs is untested.", "warnings": ["Nothing tests how far the two crystals would react in time, or whether this interface could be grown. Other faces, endings or oxygen contents can give very different values."], "caution": "Some of these results are doubtful; see the notes after them.", "substrate": {"formula": "SrN6", "space_group": "Fddd", "lattice_lengths_A": [6.105, 11.567, 11.611], "face": "(001)", "cells_in_the_ending": 1, "outer_planes_before_relaxing": "N₃, Sr at 1.5 Å, N₆ at 2.9 Å (the cut goes through a plane of N₆, and leaves it partly filled, with N₃)", "on_the_relaxed_bare_face": "each element's outermost atom lies at a depth of 0.0 Å for N and 1.6 Å for Sr", "hse06_gap_eV": 4.91, "r2scan_rvv10_gap_without_spin_orbit_coupling_eV": 4.04, "spin_orbit_coupling_included": true, "bare_ionisation_energy_eV": 6.79, "bare_electron_affinity_eV": 1.88}, "film": {"formula": "Ti", "space_group": "P6_3/mmc", "lattice_lengths_A": [2.93, 2.93, 4.638], "face": "(10-10)", "cells_in_the_ending": 1, "outer_planes_before_relaxing": "Ti, Ti at 0.8 Å, Ti at 2.5 Å", "note": "The lattice lengths are the unstrained crystal's, and the bare levels the strained film's.", "bare_work_function_eV": 3.88}, "fit": "8 cells of Ti(10-10) on 3 of SrN₆(001), with [1-213] along [310], in 105.9 Å² and 227 atoms; the film is strained by −1.3% and −1.3% in the plane and +1.5% along its normal", "values": {"electron_barrier_eV": 0.94, "hole_barrier_eV": 3.98, "work_of_separation_J_per_m2": 3.71, "shortest_distance_across_A": 1.86, "interface_dipole_eV": 1.06}, "standard_errors": {}, "definitions": {"electron_barrier_eV": "The substrate's conduction edge less the Fermi level.", "hole_barrier_eV": "The Fermi level less the substrate's valence edge.", "work_of_separation_J_per_m2": "The energy to part the interface into two relaxed slabs, with the film still strained.", "shortest_distance_across_A": "The shortest distance between an atom of the substrate and one of the film.", "interface_dipole_eV": "How far joining raises the film's levels against the substrate's, from where a common vacuum level puts them."}, "search": ["the learned potential PET-MAD, with D3's dispersion, relaxed 32 placings of 2 pairs of endings, and has a work of separation of 3.55 J/m² for this one", "SrN₆ ends, before relaxing and in one cell of its face, in N₃, Sr at 1.5 Å, N₆ at 2.9 Å (the cut goes through a plane of N₆, and leaves it partly filled, with N₃)", "Ti ends, before relaxing and in one cell of its face, in Ti, Ti at 0.8 Å, Ti at 2.5 Å"], "other_endings": ["in the same DFT with SrN₆ ending in another arrangement of the same planes, which ranks 0.95 J/m² behind: electron barrier 1.03 eV, hole barrier 3.88 eV, dipole +0.21 eV and work of separation 3.07 J/m², with a bare ionisation energy of 7.55 eV for SrN₆ and Ti–N nearest across (its joined cell's furthest atom, of N, moved 3.15 Å; less sure, for a rearranged joined cell and the start of a reaction or of mixing)"], "bonding": "shortest distance across 1.86 Å (Ti–N, the film's atom first); contacts within 1.17 times their covalent radii and 0.7 Å of both atoms' shortest: Ti–N 26.4 per nm² at 1.86–2.35 Å", "structure": {"cell_A": [[-9.157, -5.784, 0.0], [9.157, -5.784, 0.0], [0.0, 0.0, 46.08]], "symbols": "N N N Sr N N N N N N Sr N N N N N N Sr N N N N N N Sr N N N N N N Sr N N N N N N Sr N N N N N N Sr N N N N N N Sr N N N N N N Sr N N N N N N Sr N N N N N N Sr N N N N N N Sr N N N N N N Sr N N N N N N Sr N N N N N N Sr N N N N N N Sr N N N N N N Sr N N N N N N Sr N N N N N N Sr N N N N N N Sr N N N N N N Sr N N N Ti Ti Ti Ti Ti Ti Ti Ti Ti Ti Ti Ti Ti Ti Ti Ti Ti Ti Ti Ti Ti Ti Ti Ti Ti Ti Ti Ti Ti Ti Ti Ti Ti Ti Ti Ti Ti Ti Ti Ti Ti Ti Ti Ti Ti Ti Ti Ti Ti Ti Ti Ti Ti Ti Ti Ti Ti Ti Ti Ti Ti Ti Ti Ti Ti Ti Ti Ti Ti Ti Ti Ti Ti Ti Ti Ti Ti Ti Ti Ti", "substrate_atoms": 147, "positions_from_the_learned_potential_A": [[-0.01, -5.8, 6.66], [4.94, -5.97, 6.65], [1.15, -5.64, 6.66], [3.05, -5.78, 8.27], [-0.9, -5.02, 9.69], [7.0, -6.53, 9.7], [-0.0, -5.78, 9.71], [1.52, -2.88, 9.58], [-3.66, -3.6, 9.6], [0.6, -2.17, 9.59], [-1.53, -2.89, 11.15], [5.47, -7.9, 12.57], [0.64, -3.66, 12.57], [1.53, -2.89, 12.59], [3.05, -5.78, 12.59], [-0.89, -0.77, 12.61], [-2.16, -5.01, 12.61], [-0.0, -5.78, 14.04], [2.16, -5.01, 15.47], [3.94, -6.56, 15.47], [3.05, -5.78, 15.49], [-1.53, -2.89, 15.49], [-0.64, -3.66, 15.51], [-2.41, -2.12, 15.51], [1.53, -2.89, 16.94], [-0.64, -2.12, 18.38], [-2.41, -3.66, 18.38], [-1.53, -2.89, 18.39], [-0.0, -5.78, 18.4], [5.22, -6.56, 18.41], [0.89, -5.01, 18.41], [3.05, -5.78, 19.85], [-0.89, -5.01, 21.28], [6.99, -6.56, 21.28], [0.0, -5.78, 21.3], [1.53, -2.89, 21.3], [-3.69, -3.66, 21.32], [0.64, -2.12, 21.32], [-1.51, -2.88, 22.67], [-3.47, -2.24, 24.44], [0.53, -3.59, 24.4], [1.51, -2.96, 24.38], [3.2, -5.92, 24.41], [-0.75, -0.64, 24.12], [-2.19, -5.09, 24.24], [-0.02, -5.88, 25.31], [1.23, -7.15, 27.66], [5.31, -7.03, 27.63], [-3.01, -6.38, 28.01], [6.1, -5.8, 6.66], [-7.27, -5.97, 6.65], [7.25, -5.64, 6.66], [-0.01, -11.56, 8.27], [5.21, -5.02, 9.69], [-5.21, -6.53, 9.7], [6.1, -5.78, 9.71], [-1.53, -8.67, 9.58], [2.45, -3.6, 9.6], [-2.45, -7.95, 9.59], [-4.58, -8.67, 11.15], [2.41, -2.12, 12.57], [-2.41, -9.45, 12.57], [-1.53, -8.68, 12.59], [9.16, -5.78, 12.59], [-3.94, -6.56, 12.61], [3.94, -5.01, 12.61], [6.1, -5.78, 14.04], [-0.89, -10.8, 15.47], [0.89, -0.77, 15.47], [9.16, -5.78, 15.49], [4.58, -2.89, 15.49], [5.47, -3.66, 15.51], [-5.47, -7.9, 15.51], [-1.53, -8.68, 16.94], [-3.69, -7.9, 18.38], [3.69, -3.66, 18.38], [4.58, -2.89, 18.39], [6.1, -5.78, 18.4], [-6.99, -6.56, 18.41], [6.99, -5.01, 18.41], [9.16, -5.78, 19.85], [5.22, -5.01, 21.28], [-5.22, -6.56, 21.28], [6.1, -5.78, 21.3], [-1.53, -8.68, 21.3], [2.41, -3.66, 21.32], [-2.41, -7.9, 21.32], [4.56, -2.89, 22.69], [2.48, -2.31, 24.35], [-2.54, -9.24, 24.3], [-1.54, -8.64, 24.24], [-8.96, -5.74, 24.12], [-4.22, -6.26, 24.05], [4.11, -5.19, 24.51], [6.46, -5.68, 25.62], [-1.56, -10.04, 27.57], [1.08, -1.33, 27.58], [2.04, -8.29, 27.9], [-6.11, -5.8, 6.66], [-1.17, -5.97, 6.65], [-4.96, -5.64, 6.66], [-3.06, -5.78, 8.27], [-7.0, -5.02, 9.69], [0.89, -6.53, 9.7], [-6.11, -5.78, 9.71], [4.58, -8.67, 9.58], [-0.6, -9.38, 9.6], [3.65, -7.95, 9.59], [1.52, -8.67, 11.15], [-0.64, -7.9, 12.57], [-5.47, -3.66, 12.57], [4.58, -8.68, 12.59], [-3.05, -5.78, 12.59], [2.16, -6.56, 12.61], [0.89, -10.8, 12.61], [-6.1, -5.78, 14.04], [-3.94, -5.01, 15.47], [-2.16, -6.56, 15.47], [-3.05, -5.78, 15.49], [1.53, -8.68, 15.49], [2.41, -9.45, 15.51], [0.64, -7.9, 15.51], [4.58, -8.68, 16.94], [2.41, -7.9, 18.38], [0.64, -9.45, 18.38], [1.53, -8.68, 18.39], [-6.1, -5.78, 18.4], [-0.89, -6.56, 18.41], [-5.22, -5.01, 18.41], [-3.05, -5.78, 19.85], [-6.99, -5.01, 21.28], [0.89, -6.56, 21.28], [-6.1, -5.78, 21.3], [4.58, -8.68, 21.3], [-0.64, -9.45, 21.32], [3.69, -7.9, 21.32], [1.52, -8.67, 22.61], [-0.55, -8.03, 24.16], [-4.98, -3.44, 25.76], [-4.2, -2.86, 25.08], [-3.21, -5.68, 24.14], [2.28, -6.64, 24.32], [1.14, -10.83, 24.15], [-6.19, -5.96, 25.73], [-4.13, -6.69, 27.15], [-1.64, -6.31, 27.79], [-0.5, -10.14, 26.74], [-2.39, -3.97, 39.43], [-0.1, -5.43, 38.54], [-2.39, -5.41, 36.99], [-0.1, -6.86, 36.07], [-2.38, -3.96, 34.43], [-0.1, -5.41, 33.51], [-2.43, -5.44, 31.77], [-0.03, -6.84, 31.06], [-2.27, -4.53, 29.09], [0.11, -5.75, 28.46], [-6.97, -6.87, 39.43], [-4.68, -8.32, 38.54], [2.19, -2.52, 36.99], [4.48, -3.97, 36.07], [-6.96, -6.85, 34.43], [-4.68, -8.3, 33.51], [2.14, -2.52, 31.93], [4.5, -3.88, 30.95], [-6.97, -7.04, 29.16], [-4.44, -8.21, 28.37], [6.77, -6.87, 39.43], [-0.1, -2.54, 38.54], [-2.39, -2.52, 36.99], [-0.1, -3.97, 36.07], [6.77, -6.85, 34.43], [-0.1, -2.52, 33.51], [-2.35, -2.58, 31.83], [-0.13, -3.96, 30.78], [-2.53, -1.6, 29.04], [-0.04, -2.77, 28.14], [2.19, -6.87, 39.43], [4.48, -8.32, 38.54], [2.19, -8.3, 36.99], [-4.68, -3.97, 36.07], [2.19, -6.85, 34.43], [4.48, -8.3, 33.51], [2.2, -8.34, 31.92], [-4.66, -3.72, 30.73], [2.28, -7.02, 29.5], [4.09, -8.51, 27.78], [2.19, -9.76, 39.43], [-4.68, -5.43, 38.54], [-6.97, -5.41, 36.99], [-4.68, -6.86, 36.07], [2.19, -9.74, 34.43], [-4.68, -5.41, 33.51], [-6.96, -5.39, 31.81], [-4.74, -6.87, 30.98], [2.07, -9.85, 29.33], [-4.69, -5.43, 28.68], [-2.39, -9.76, 39.43], [-0.1, -11.21, 38.54], [6.77, -5.41, 36.99], [-0.1, -1.08, 36.07], [-2.38, -9.74, 34.43], [-0.1, -11.2, 33.51], [6.81, -5.44, 31.88], [-0.16, -1.07, 30.82], [6.73, -4.36, 29.22], [-0.08, -11.46, 28.18], [2.19, -3.97, 39.43], [4.48, -5.43, 38.54], [2.19, -5.41, 36.99], [4.48, -6.86, 36.07], [2.19, -3.96, 34.43], [4.48, -5.41, 33.51], [2.21, -5.38, 31.9], [4.57, -6.78, 31.07], [2.26, -3.97, 29.51], [4.39, -5.61, 28.54], [-2.39, -6.87, 39.43], [-0.1, -8.32, 38.54], [-2.39, -8.3, 36.99], [-0.1, -9.75, 36.07], [-2.38, -6.85, 34.43], [-0.1, -8.3, 33.51], [-2.41, -8.31, 32.02], [-0.15, -9.68, 30.84], [-2.2, -7.38, 29.59], [-0.07, -8.63, 28.03]], "relaxed_positions_A": [[-0.01, -5.8, 6.66], [4.94, -5.97, 6.65], [1.15, -5.64, 6.66], [3.05, -5.78, 8.27], [-0.9, -5.02, 9.69], [7.0, -6.53, 9.7], [-0.0, -5.78, 9.71], [1.52, -2.88, 9.58], [-3.66, -3.6, 9.6], [0.6, -2.17, 9.59], [-1.53, -2.89, 11.15], [5.47, -7.9, 12.57], [0.64, -3.66, 12.57], [1.53, -2.89, 12.59], [3.05, -5.78, 12.59], [-0.89, -0.77, 12.61], [-2.16, -5.01, 12.61], [0.0, -5.78, 14.04], [2.16, -5.01, 15.47], [3.94, -6.56, 15.47], [3.05, -5.78, 15.49], [-1.53, -2.89, 15.49], [-0.64, -3.66, 15.51], [-2.41, -2.12, 15.51], [1.53, -2.89, 16.94], [-0.64, -2.12, 18.38], [-2.41, -3.66, 18.38], [-1.53, -2.89, 18.39], [0.0, -5.78, 18.4], [5.22, -6.56, 18.41], [0.89, -5.01, 18.41], [3.05, -5.78, 19.85], [-0.89, -5.01, 21.28], [6.99, -6.56, 21.28], [0.0, -5.78, 21.3], [1.53, -2.89, 21.3], [-3.69, -3.66, 21.32], [0.64, -2.12, 21.32], [-1.53, -2.89, 22.78], [-3.54, -2.23, 24.36], [0.57, -3.67, 24.2], [1.51, -2.97, 24.25], [3.23, -5.88, 24.25], [-0.69, -0.69, 24.05], [-2.19, -5.11, 24.19], [0.01, -5.86, 25.41], [1.2, -7.19, 27.63], [5.33, -6.93, 27.62], [-3.03, -6.38, 27.97], [6.1, -5.8, 6.66], [-7.27, -5.97, 6.65], [7.25, -5.64, 6.66], [-0.01, -11.56, 8.27], [5.21, -5.02, 9.69], [-5.21, -6.53, 9.7], [6.1, -5.78, 9.71], [-1.53, -8.67, 9.58], [2.45, -3.6, 9.6], [-2.45, -7.95, 9.59], [-4.58, -8.67, 11.15], [2.41, -2.12, 12.57], [-2.41, -9.45, 12.57], [-1.53, -8.68, 12.59], [9.16, -5.78, 12.59], [-3.94, -6.56, 12.61], [3.94, -5.01, 12.61], [6.1, -5.78, 14.04], [-0.89, -10.8, 15.47], [0.89, -0.77, 15.47], [9.16, -5.78, 15.49], [4.58, -2.89, 15.49], [5.47, -3.66, 15.51], [-5.47, -7.9, 15.51], [-1.53, -8.68, 16.94], [-3.69, -7.9, 18.38], [3.69, -3.66, 18.38], [4.58, -2.89, 18.39], [6.1, -5.78, 18.4], [-6.99, -6.56, 18.41], [6.99, -5.01, 18.41], [9.16, -5.78, 19.85], [5.22, -5.01, 21.28], [-5.22, -6.56, 21.28], [6.1, -5.78, 21.3], [-1.53, -8.68, 21.3], [2.41, -3.66, 21.32], [-2.41, -7.9, 21.32], [4.56, -2.88, 22.79], [2.44, -2.27, 24.27], [-2.49, -9.27, 24.24], [-1.51, -8.63, 24.19], [-8.92, -5.76, 24.07], [-4.21, -6.28, 24.01], [4.14, -5.14, 24.31], [6.5, -5.71, 25.68], [-1.55, -10.09, 27.55], [1.08, -1.39, 27.55], [2.04, -8.31, 27.9], [-6.11, -5.8, 6.66], [-1.17, -5.97, 6.65], [-4.96, -5.64, 6.66], [-3.06, -5.78, 8.27], [-7.0, -5.02, 9.69], [0.89, -6.53, 9.7], [-6.11, -5.78, 9.71], [4.58, -8.67, 9.58], [-0.6, -9.38, 9.6], [3.65, -7.95, 9.59], [1.52, -8.67, 11.15], [-0.64, -7.9, 12.57], [-5.47, -3.66, 12.57], [4.58, -8.68, 12.59], [-3.05, -5.78, 12.59], [2.16, -6.56, 12.61], [0.89, -10.8, 12.61], [-6.1, -5.78, 14.04], [-3.94, -5.01, 15.47], [-2.16, -6.56, 15.47], [-3.05, -5.78, 15.49], [1.53, -8.68, 15.49], [2.41, -9.45, 15.51], [0.64, -7.9, 15.51], [4.58, -8.68, 16.94], [2.41, -7.9, 18.38], [0.64, -9.45, 18.38], [1.53, -8.68, 18.39], [-6.1, -5.78, 18.4], [-0.89, -6.56, 18.41], [-5.22, -5.01, 18.41], [-3.05, -5.78, 19.85], [-6.99, -5.01, 21.28], [0.89, -6.56, 21.28], [-6.1, -5.78, 21.3], [4.58, -8.68, 21.3], [-0.64, -9.45, 21.32], [3.69, -7.9, 21.32], [1.55, -8.66, 22.7], [-0.53, -7.99, 24.13], [-5.06, -3.38, 25.73], [-4.3, -2.82, 25.03], [-3.21, -5.7, 24.1], [2.31, -6.61, 24.21], [1.17, -10.83, 24.11], [-6.23, -6.0, 25.87], [-4.12, -6.62, 27.11], [-1.68, -6.16, 27.74], [-0.49, -10.11, 26.68], [-2.39, -3.92, 39.42], [-0.1, -5.38, 38.53], [-2.39, -5.36, 36.98], [-0.1, -6.81, 36.06], [-2.38, -3.91, 34.42], [-0.1, -5.36, 33.5], [-2.43, -5.39, 31.78], [-0.06, -6.8, 31.04], [-2.33, -4.49, 29.04], [0.1, -5.75, 28.47], [-6.97, -6.82, 39.42], [-4.68, -8.27, 38.53], [2.19, -2.47, 36.98], [4.48, -3.92, 36.06], [-6.96, -6.8, 34.42], [-4.67, -8.26, 33.5], [2.14, -2.52, 31.87], [4.53, -3.84, 30.92], [-6.91, -7.04, 29.17], [-4.45, -8.21, 28.34], [6.77, -6.82, 39.42], [-0.1, -2.49, 38.53], [-2.39, -2.47, 36.98], [-0.1, -3.92, 36.06], [6.77, -6.8, 34.42], [-0.1, -2.47, 33.5], [-2.35, -2.52, 31.84], [-0.17, -3.91, 30.74], [-2.51, -1.6, 29.04], [-0.04, -2.81, 28.13], [2.19, -6.82, 39.42], [4.48, -8.27, 38.53], [2.19, -8.25, 36.98], [-4.68, -3.92, 36.06], [2.2, -6.8, 34.42], [4.48, -8.26, 33.5], [2.2, -8.29, 31.92], [-4.67, -3.69, 30.71], [2.26, -7.01, 29.48], [4.11, -8.42, 27.84], [2.19, -9.71, 39.42], [-4.68, -5.38, 38.53], [-6.97, -5.36, 36.98], [-4.68, -6.81, 36.06], [2.2, -9.69, 34.42], [-4.67, -5.36, 33.5], [-6.93, -5.36, 31.8], [-4.72, -6.86, 30.98], [2.05, -9.86, 29.32], [-4.72, -5.41, 28.64], [-2.39, -9.71, 39.42], [-0.1, -11.16, 38.53], [6.77, -5.36, 36.98], [-0.1, -1.03, 36.06], [-2.38, -9.69, 34.42], [-0.1, -11.15, 33.5], [6.8, -5.39, 31.86], [-0.16, -0.99, 30.83], [6.75, -4.37, 29.2], [0.0, -11.47, 28.1], [2.19, -3.92, 39.42], [4.48, -5.38, 38.53], [2.19, -5.36, 36.98], [4.48, -6.81, 36.06], [2.2, -3.91, 34.42], [4.48, -5.36, 33.5], [2.2, -5.34, 31.86], [4.55, -6.77, 31.03], [2.25, -3.98, 29.46], [4.33, -5.55, 28.5], [-2.39, -6.82, 39.42], [-0.1, -8.27, 38.53], [-2.39, -8.25, 36.98], [-0.1, -9.7, 36.06], [-2.38, -6.8, 34.42], [-0.1, -8.26, 33.5], [-2.39, -8.24, 32.02], [-0.16, -9.63, 30.86], [-2.28, -7.39, 29.57], [-0.06, -8.68, 28.03]], "largest_force_eV_per_A": 0.121}, "notes_on_the_results": {"warnings": ["Alone, the slab of SrN₆ has states deep in its gap, as a face that isn't fully reconstructed does. Its bare levels, the dipole and the work may therefore be far from a real surface's, and so may the line-up where the crystals hardly bond.", "The joined cell has rearranged, moving an atom of N in SrN₆ by 2.8 Å, and another search could end elsewhere.", "The crystals have begun to react or mix, and the values include that. These atoms have lost at least half of their shortest bonds to their own crystal, and are bonded to the other: 2 N of SrN₆ (from N to Ti).", "Alone, the slab of SrN₆ has rearranged, moving an atom of N by 2.7 Å. Its bare levels are that slab's, and the work is measured against it."]}, "run_times": ["structure search with the learned potential PET-MAD and D3 (227 atoms): 931 s on 16 vCPUs (AMD EPYC).", "r²SCAN+rVV10 potentials and edges of a bulk crystal in our DFT code (14 atoms): 7 s on 16 vCPUs (AMD EPYC).", "HSE06 band edges of a bulk crystal in our DFT code (14 atoms): 13 s on 16 vCPUs (AMD EPYC).", "r²SCAN+rVV10 relaxation of a slab in our DFT code, 6 runs (80 to 227 atoms): 44 to 2,027 s each on 16 vCPUs (AMD EPYC).", "r²SCAN+rVV10 single point of a slab in our DFT code, 2 runs (227 atoms): 417 to 647 s each on 60 vCPUs (AMD EPYC, Intel Xeon).", "r²SCAN+rVV10 single point of a slab in our DFT code, 3 runs (80 to 147 atoms): 43 to 243 s each on 16 vCPUs (AMD EPYC)."]}